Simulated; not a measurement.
{"what": "One Ar atom of 25 eV hits bare amorphous Al₂O₃, along the normal, as an ion from a plasma would", "aimed_at": "a point 0.1 Å from the highest atom, which is O", "series": "Other records change one of the energy, the projectile, the angle, the aim and the surface.", "method": "Born–Oppenheimer dynamics on r²SCAN forces from plane-wave PAW DFT in VASP, at a cutoff of 400 eV, with the PAW files Al_GW, O_GW_new, H_GW and Ar_GW, the Γ point, Gaussian smearing of 0.08 eV and no dipole correction. Our script moved the atoms by velocity Verlet, with a varying time step. The slab was relaxed in r²SCAN, to forces of 0.03 eV/Å, and starts at rest, with no thermal or zero-point motion. The Ar arrives as a neutral atom with 25 eV far from the surface, and stands for an ion that has been neutralised on its way in. The atoms at the slab's back are on weak springs, with friction and a mass of at least 16 daltons, so that they take up the shock as a deep solid would. Atoms over 6.0 Å to the side of the first contact have a weaker friction, which takes up what would have spread sideways, unless the projectile has touched them or they're off their sites. Spin-polarised states are tried as atoms come loose. They're also tried every 70 steps while a bond is broken. If a trial's state is lower, and the atom or group that gains the moment is loose, that gets the difference back as motion, having been pulled back by too high a state. Otherwise the difference is lost. Whatever comes clear of the slab is taken out of the cell, and its energy is corrected for the rest of its way by calculating it and the slab apart. The run ends 60 fs after the last atom had 1 eV or was on its way out, or at a limit of time or steps. It goes on for up to 510 fs after the hardest collision while a halogen, or a projectile heavier than He, is driven in and most of the energy is potential, since it may then rebound. If a bond has changed, an atom other than H is over 2 Å from its place, or the slab has gained or lost an atom, it's then relaxed with its back held, which is a sudden quench.", "surface": "The slab was cut from a glass that the learned potential PET-MAD-S 1.6 quenched from the melt, and that r²SCAN+rVV10 relaxed to zero stress. Its lower part is held, and carries three split water molecules. That potential placed the water, and annealed the slab, and r²SCAN+rVV10 then chose among several forms. This is one patch of 1.1 nm² of one glass, whose sites differ from each other and from other patches'. For this impact it was repeated sideways, to 2 times the area. The cell is Al₇₂O₁₁₄H₁₂, over 222 Å², and 10.1 Å thick. Here only 60 atoms count as its back, and the rest are free.", "known_errors": "This is one trajectory, and no yield or mean. The first collision changes smoothly with the aim and the energy, but what leaves and what damage stays can change wholly with a shift of a few tenths of an Å, as a real surface's vibrations would bring. The surface is undamaged, where one under a plasma is soon disordered. The electrons stay in their ground state, so an ion's neutralisation energy and any heating of the electrons are left out. Along the part of its path that lies no more than 1 Å outside the slab, Lindhard and Scharff's formula puts the projectile's loss to them at 0.3 eV (1% of its energy), which is only a rough guide for so slow an atom, and ignores the slab's gap, which should lessen it. The usual cells' sizes and frictions were tested with the learned potential NEP89 and a ZBL repulsion, on 780 impacts of Ar at 25 to 75 eV on 13 surfaces, against cells of about 800 to 1,500 atoms, which for the amorphous ones were wider but no deeper. The projectile's fate was the same in 97%, and the energy that it kept differed by a mean 0.4% of the impact's. Where either cell lost an atom off its top, both lost as many in about 70%. The counts of broken bonds differed by 28% of their mean. This sort of impact hasn't been checked against measurements.", "doubts": ["Some of these results are doubtful; see the notes after them."], "depths": "Depths count down from the host's top, which is the highest atom of its own elements in the slab at rest, outside any loose molecule, and are negative above that. Bonds are judged by distance.", "first_atoms_near_the_line_of_flight_in_r²SCAN": [{"atom": "O", "depth_Å": 0.0, "off_the_line_by_Å": 0.1, "bonded_to": "2 Al", "its_shortest_bond_Å": 1.67, "Bader_charge_e": -1.61}, {"atom": "Al", "depth_Å": 0.49, "off_the_line_by_Å": 1.49, "bonded_to": "3 O", "its_shortest_bond_Å": 1.67, "Bader_charge_e": 2.43}, {"atom": "Al", "depth_Å": 0.93, "off_the_line_by_Å": 1.59, "bonded_to": "5 O", "its_shortest_bond_Å": 1.77, "Bader_charge_e": 2.51}, {"atom": "O", "depth_Å": 2.57, "off_the_line_by_Å": 1.07, "bonded_to": "3 Al", "its_shortest_bond_Å": 1.78, "Bader_charge_e": -1.66}], "outcome_in_r²SCAN": "The Ar is reflected, and keeps 0.64 eV (2.6% of its energy). Nothing else leaves within 372 fs. Once relaxed, atoms of the slab that have moved by over 1 Å: 1 Al and 3 O (the deepest began 2.6 Å beneath the host's top), of which 2 took a like atom's place. The furthest move is 2.60 Å. Bonds between its remaining atoms that are broken: 4 Al–O. New ones: 9 Al–O (1.77 to 2.20 Å).", "the_trajectory_in_r²SCAN": {"fs": 372, "steps": 150, "the_projectile's_greatest_depth_Å": 0.07, "its_closest_approaches_Å": {"Al": 2.0, "O": 1.62}, "what_came_clear": [{"what": "Ar", "through": "the top", "clear_after_fs": 312, "kinetic_energy_far_away_eV": 0.64, "degrees_from_the_normal": 39, "turned_by_degrees": 141, "cost_of_the_rest_of_its_way_when_taken_out_eV": 0.02}], "greatest_kinetic_energy_of_one_of_the_slab's_atoms_eV": {"Al": {"in_the_trajectory": 3.28, "from_a_head-on_collision_of_two_free_atoms": 24.06}, "O": {"in_the_trajectory": 13.08, "from_a_head-on_collision_of_two_free_atoms": 20.42}}, "where_the_energy_is_at_the_end_eV": {"the_motion_of_all_that_left": 0.64, "the_motion_of_all_that_stayed": 6.47, "potential_energy": 6.87, "taken_up_by_friction": 11.56, "lost_by_the_total's_error": -0.53}, "some_steps": {"columns": ["fs", "the projectile's depth, Å", "its kinetic energy, eV", "its nearest atom, Å", "the slab's kinetic energy, eV", "the potential energy, eV"], "rows": [[1.2, -3.32, 25.01, "O 3.32", 0.0, -0.01], [7.1, -2.67, 24.83, "O 2.67", 0.0, 0.18], [13.1, -2.02, 22.91, "O 2.05", 0.08, 2.01], [19.8, -1.39, 13.23, "O 1.62", 3.3, 8.52], [21.4, -1.27, 10.41, "O 1.62", 5.51, 9.14], [31.9, -0.76, 2.38, "Al 2.03", 14.17, 8.5], [62.6, -0.16, 0.4, "O 2.59", 13.27, 11.41], [103.8, 0.07, 0.24, "O 2.75", 10.33, 13.98], [146.3, -0.09, 0.4, "O 2.95", 10.66, 11.97], [186.8, -0.45, 0.53, "O 2.97", 9.17, 11.75], [261.4, -1.37, 0.63, "O 2.98", 8.21, 9.37], [297.4, -1.87, 0.66, "O 3.48", 7.39, 8.83], [338.8, null, null, null, 6.71, 7.95]]}}, "the_hardest_collision": {"about": "The step with the greatest force on the projectile, before anything had left. Its potential energy counts from the slab at rest and the projectile far away, and is a single point in each method on r²SCAN's structures.", "fs": 21.4, "depth_Å": -1.27, "nearest_atom": "O", "distance_Å": 1.62, "r²SCAN_force_eV_per_Å": 23.3, "the_projectile's_kinetic_energy_eV": 10.41, "potential_energy_eV": {"r²SCAN": 9.14, "r²SCAN+rVV10": 9.02, "PBEsol": 8.58, "RPBE": 9.46}, "the_methods'_spread": "0.88 eV, which is 4% of the impact's energy"}, "afterwards": {"about": "The slab was relaxed in r²SCAN to forces of 0.07 eV/Å, which can leave a few tenths of an eV of strain. The lasting energy is that of this slab, and of each atom or group that was taken out, relaxed and at rest, over the untouched slab's and the free projectile's. The other methods' are single points on r²SCAN's structures.", "lasting_energy_eV (negative is downhill)": {"r²SCAN": 0.69, "r²SCAN+rVV10": 0.62, "PBEsol": 0.34, "RPBE": 0.8}, "methods_on_its_sign": "they agree", "starting_places_with_no_like_atom_within_1_Å": "1 Al and 1 O", "the_furthest_moves_of_over_1_Å": ["O from -0.10 -0.02 0.00 to -0.19 -0.92 -2.44", "O from -0.32 -1.02 -2.57 to -0.64 -3.59 -2.79", "O from -1.27 -4.05 -2.64 to -1.81 -5.02 -1.04", "Al from 1.49 0.15 -0.49 to 1.33 -0.05 -1.91"]}, "starting_structure": {"about": "36 atoms at and beneath the first contact, relaxed in r²SCAN. All places are in Cartesian Å, with x and y from the aim, and z from the host's top. The line of flight crosses x = y = 0 at z = 0.01.", "cell": [[10.29, 10.699, 0.0], [-10.437, 10.699, 0.0], [0.0, 0.0, 24.1]], "r²SCAN_gap_on_these_k-points_eV": 4.3, "atoms": ["O -0.10 -0.02 0.00", "Al 1.49 0.15 -0.49", "O 2.69 1.31 -0.54", "O -0.17 -2.60 -0.64", "O -0.27 4.82 -0.84", "Al -1.15 -1.11 -0.93", "Al -0.13 -4.22 -1.16", "O -2.77 -2.18 -1.18", "O 5.03 -0.13 -1.19", "O -2.42 0.24 -1.22", "O 2.20 -1.27 -1.27", "Al 4.21 1.54 -1.30", "O -2.58 3.04 -1.46", "Al 3.89 -1.45 -1.69", "Al -3.74 -0.78 -1.72", "O 1.50 -3.97 -1.85", "Al -1.07 3.80 -1.92", "Al 1.02 -2.23 -2.18", "Al -1.96 1.52 -2.23", "Al -2.94 -3.57 -2.24", "O -0.31 2.23 -2.26", "O 2.28 3.48 -2.51", "O -0.32 -1.02 -2.57", "O -1.27 -4.05 -2.64", "O 4.06 1.70 -3.13", "Al 1.22 2.22 -3.15", "O -3.66 -0.88 -3.44", "O 3.96 -1.19 -3.46", "O 1.62 0.53 -3.51", "O -2.58 1.57 -3.90", "Al 3.34 0.36 -4.00", "O 1.30 -2.23 -4.08", "Al 0.09 -0.81 -4.30", "O 1.11 2.77 -4.83", "O -1.58 -1.30 -4.96", "O 0.16 0.27 -5.71"]}, "notes_on_the_results": {"doubts": ["The total energy rose by up to 0.56 eV (2% of the impact's energy)."]}, "run_times": ["r²SCAN relaxation in VASP (198 atoms): 1,789 s on 32 vCPUs (AMD EPYC).", "single points of a free atom or molecule in VASP, in several spin states (r²SCAN) (1 atoms): 32 s on 16 vCPUs (AMD EPYC).", "a leg of a r²SCAN trajectory in VASP, 4 runs (199 atoms): 3,978 to 7,418 s each on 32 vCPUs (AMD EPYC, Intel Xeon).", "r²SCAN relaxation in VASP, after an impact (198 atoms): 2,758 s on 32 vCPUs (AMD EPYC).", "single points in VASP (r²SCAN, r²SCAN+rVV10, PBEsol, RPBE), 3 runs (198 to 199 atoms): 621 to 971 s each on 32 vCPUs (AMD EPYC, Intel Xeon).", "single points of a free atom or molecule in VASP, in several spin states (r²SCAN, r²SCAN+rVV10, PBEsol, RPBE) (1 atoms): 54 s on 16 vCPUs (AMD EPYC).", "r²SCAN single point in VASP, with Bader's charges by critic2 (198 atoms): 412 s on 32 vCPUs (AMD EPYC)."]}